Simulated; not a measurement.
{"film": "amorphous In–Ga oxide (In:Ga = 1:2)", "defect": "one added O", "series": "Added O atoms in amorphous In–Ga oxide (In:Ga = 1:2), from site to site", "method": "Plane-wave PAW DFT in our DFT code, at the one k-point (¼, ¼, ¼) and at the film's own fixed lattice. r²SCAN found the structures, with the middle of a smooth cutoff at 330 eV in the searches and then at 540 eV. HSE06, DD-PBE0 and HISS are single points at those structures, at 510 eV. DD-PBE0 has 1/ε∞ = 0.284 of exact exchange, by the film's calculated ε∞, and HISS is a double range-separated hybrid. An even number of electrons was relaxed without spin, and then tested for a lower magnetic state in r²SCAN, but in the hybrids only at a peroxide's saddles with a narrow gap. \"HSE06, relaxed\" is no single point, but has each structure converged again in HSE06. At each charge DFT relaxed starting structures about the site. Where a first round of those gave a form of the wanted sort, with an even number of electrons, a learned potential proposed more. The lowest form of that sort was taken, which needn't be the lowest in the cell. Where hops were searched, it then settled, step by step, into any lower minimum that it reaches with its charge kept, either over less than 0.2 eV or, if that minimum is no hop away, by a way no higher than its lowest hop. The film wasn't annealed about it. At −2 the added O is an oxide ion like the rest, and is taken to be the one that is left over when all O are matched to the perfect film's sites by the least movement. At 0 two O are bonded, as a peroxide. The first starts lay within about 3.5 Å of the chosen O, and were followed wherever they relaxed to. The charge −1, which has one hole within 4.2 Å of the added O, was searched from their forms. A single hole counts as trapped if two atoms have at least 0.45 of its spin in r²SCAN, by Hirshfeld's moments. r²SCAN tends to spread a hole, and to distort the film too little about it. It may find none where a hybrid would, and the hybrids' single points may bind one too weakly. That, or a missed form, would make the correlation energy U too low. So a hole was also relaxed in HSE06 directly, with the metals pushed back from one O near the defect, and the spin set there. It began from r²SCAN's lowest minimum, or from the form with no hole, and r²SCAN's starts may include its result. In \"HSE06, relaxed\", levels and comparisons between sites take the lower of the two forms, unless that hole went over 4.2 Å away. Where it's over 0.1 eV the lower, those comparisons leave out the other methods' values that involve this charge, as a film's means always do. They leave out those values in every method where HSE06's hole didn't stay at the defect, and r²SCAN's lies over 0.2 eV above one that spread or went elsewhere. A hop moves the defect by over 1.5 Å, or changes which anions are bonded to each other. It keeps its charge all the way, and in r²SCAN has a barrier back of at least 0.15 eV. Ways on which the charge leaves for a band weren't aimed at, and don't count. An oxide ion often moves by pushing on the next, so any O within 3 Å of it may make that move. But where the spare's own place moves no more than 1.5 Å, it's called a rearrangement, and isn't ranked among the ion's hops. A peroxide's paths were searched without spin, so a lower one on which its two holes part would be missed. A hop's barrier is r²SCAN's highest saddle over the start, with no zero-point energy or correction for images. Where it has several, those within 0.1 eV of that one were tested too, and some lower ones, as where its prefactor is large. So was every saddle at which a peroxide's bond is over 1.6 Å long, or shared with a third O, as the hybrids raise those. Its rate adds the waiting time over any of them that lengthens the wait by a quarter or more in some method. An untested one may still be the slowest. A rate is along that one way, and counts no time in any minimum but the start. A hop's end may fall further. A single hop may be undone, so these aren't the activation energies of diffusion. Climbing-image nudged elastic bands (NEBs) ran towards the likeliest neighbouring minima. A saddle was sought at each hump, and any that converged was relaxed down both sides, until saddles, or NEBs with no hump, joined the two ends, or a few rounds had run. The lowest hops found are given, with each sort of end in turn. Rates are from harmonic transition-state theory with quantum modes and no thermal expansion, times Skodje and Truhlar's tunnelling factor for a parabolic barrier. A prefactor is one saddle's rate divided by exp(−barrier/kT), so it includes the zero-point energy, which the barrier leaves out. Every method's rate has r²SCAN's prefactor, in which any other mode within 15 cm⁻¹ of zero counts as 15. The modes are the whole cell's, at the lower cutoff. Structures and charges are r²SCAN's. A way that was still unjoined after a few rounds of NEBs was dropped, unless those put it under every joined hop, in which case more were run. In, Ga and Zn count as bonded to O, F or N within 2.65, 2.35 and 2.5 Å, and to Cl within 0.35 more. Two anions are bonded within 2.1 Å, or 2.3 with Cl. A metal's count of O leaves out an added O₂. Its bond to O is broken or made if it passes that length by 0.15 Å on both sides.", "film's_making": "The film is modelled by 8 cubic, periodic and stoichiometric cells of 180 atoms, with no surface and no hydrogen of their own. A learned potential cooled each from a melt, at 10 K/ps from 1,900 to 700 K, at no pressure. r²SCAN relaxed the cells to zero pressure, though a cube keeps a shear stress of about 1 GPa, and aged them: it put a vacancy (neutral, and +2) or a proton at each O, or a hydride beside each metal atom, relaxed, undid that and relaxed again, and kept any form that was over 0.04 eV lower with no O–O or metal–metal bond. A wider search can still find lower ones. A sputtered or ALD film isn't made so, and its structure may differ.", "known_errors": "At 14 sites of seven such defects in two compositions, r²SCAN's search was repeated with about twice the starts and paths. Two, of F and Cl in an O's place, found lower starts and hadn't ended. Of the others' 14 lowest barriers, eight stayed within 0.05 eV, and six fell, by 3 to 23%, so a lower hop is often missed. Converged again in cells four times as large, in r²SCAN at the lower cutoff, 13 barriers moved by 0.06 eV (root mean square; 4% of their mean), and one of them by about 20%. Another, which moves 26 atoms, didn't converge there. At the same structures, 94 r²SCAN barriers, none of them O₂'s, differed in VASP by 0.05 eV (root mean square; 4% of their mean), and the oxide ion's by 9%. Against the RPA at the same structures, 131 barriers of F, Cl, N₂ and the oxide ion differed by 8% in r²SCAN, 4% in HSE06, 5% in DD-PBE0 and 14% in HISS (root mean squares, over their mean of 1.3 eV). But 31 of a peroxide were on average 5% under the RPA's in r²SCAN, and 28% over it in HSE06, 33% in DD-PBE0 and 55% in HISS. These defects' prefactors weren't tested, and nor was the harmonic approximation.", "lab_check": "We know of no measured barrier or rate that is surely this defect's, so these values are unchecked.", "cell": {"atoms": "In24 Ga48 O108", "side_Å": 13.1, "film's_density_g/cm³": 5.82}, "site": "cell 2, site 164, an O that was chosen at random, apart from its cell's others", "charges": [{"charge": "−2", "start": {"it_is": "an oxide ion", "its_anions": [{"atom": "O", "its_metals_(and_how_many_O_each_has)": "Ga at 1.98 Å (6 O), In at 2.13 Å (5 O), In at 2.14 Å (5 O)", "Bader_charge_e": -1.29}]}, "other_charges'_lowest_forms,_with_electrons_at_the_conduction_edge": {"0": {"away_Å": 6.5, "over_this_start,_with_that_move_but_no_barrier_eV": {"r²SCAN": 1.87, "HSE06": 2.09, "DD-PBE0": 2.95, "HISS": 2.86, "HSE06, relaxed": 2.13}}, "−1": {"away_Å": 0.9, "over_this_start,_with_that_move_but_no_barrier_eV": {"r²SCAN": 1.46, "HSE06": 1.8, "DD-PBE0": 2.23, "HISS": 2.21, "HSE06, relaxed": 1.81}}}, "search": "43 relaxations at neighbouring places, 30 NEBs and 35 saddles, some of which may be the same", "hops": [{"hop": "the spare oxide ion moves on", "the_spare's_place_moves,_whichever_O_takes_it,_by_Å": 4.3, "saddles_on_the_way": 4, "film's_change": {"furthest_move": "O by 1.60 Å", "move_over_0.5_Å": "8 O and 2 In", "bonds_broken": "6 In–O and 5 Ga–O", "bonds_made": "3 In–O and 3 Ga–O"}, "saddle": {"its_unstable_mode_moves_most": "O", "moving_O's_metals": "Ga at 1.92 Å (5 O), In at 2.03 Å (5 O)", "atoms_within_3.5_Å_of_the_moving_O_xyz": "O 0.00 0.00 0.00; Ga 0.90 -0.96 -1.39; In -1.56 0.15 1.28; O -0.62 -0.69 -2.49; O 1.80 -2.04 -0.19; In -1.35 1.40 -2.02; In 0.96 -2.09 1.64; O 2.24 0.14 -2.05; O -2.58 1.60 -0.01; O -0.55 -1.19 2.75; O -2.94 -1.00 0.13; O 0.80 2.61 1.76", "imaginary_wavenumber_cm⁻¹": 174}, "end": {"it_is": "an oxide ion", "its_anions": [{"atom": "O", "its_metals_(and_how_many_O_each_has)": "Ga at 1.86 Å (4 O), In at 2.12 Å (6 O), In at 2.12 Å (5 O)", "Bader_charge_e": -1.29}]}, "end_over_the_start_eV": {"r²SCAN": 0.23, "HSE06": 0.12, "DD-PBE0": 0.11, "HISS": 0.05, "HSE06, relaxed": 0.12}, "barrier_eV": {"r²SCAN": 0.91, "HSE06": 0.86, "DD-PBE0": 0.86, "HISS": 0.85, "HSE06, relaxed": 0.87}, "barrier's_range_across_methods": {"eV": 0.06, "percent_of_their_mean": 7}, "zero-point_change_eV": 0.01, "rates": {"100 °C": {"prefactor_THz": 2.6, "log10_of_the_rate_per_second": {"r²SCAN": 0.1, "HSE06": 0.8, "DD-PBE0": 0.8, "HISS": 0.9, "HSE06, relaxed": 0.7}, "range_in_decades": 0.8}, "250 °C": {"prefactor_THz": 3.0, "log10_of_the_rate_per_second": {"r²SCAN": 3.7, "HSE06": 4.2, "DD-PBE0": 4.2, "HISS": 4.3, "HSE06, relaxed": 4.1}, "range_in_decades": 0.6}, "400 °C": {"prefactor_THz": 3.1, "log10_of_the_rate_per_second": {"r²SCAN": 5.6, "HSE06": 6.1, "DD-PBE0": 6.1, "HISS": 6.1, "HSE06, relaxed": 6.0}, "range_in_decades": 0.5}}}, {"hop": "the spare oxide ion moves on", "the_spare's_place_moves,_whichever_O_takes_it,_by_Å": 6.56, "saddles_on_the_way": 6, "film's_change": {"furthest_move": "O by 2.81 Å", "move_over_0.5_Å": "10 O and 3 In", "bonds_broken": "5 In–O and 3 Ga–O", "bonds_made": "5 In–O and 4 Ga–O"}, "saddle": {"its_unstable_mode_moves_most": "O", "moving_O's_metals": "Ga at 1.78 Å (4 O), In at 1.99 Å (5 O)", "atoms_within_3.5_Å_of_the_moving_O_xyz": "O 0.00 0.00 0.00; Ga 0.28 0.75 -1.59; In 0.14 -0.56 1.90; O -0.34 -2.49 0.80; In 0.92 -2.42 -1.04; O 0.93 -0.77 -2.52; O -1.37 1.36 -2.09; O 1.60 1.98 -1.78; O -1.36 0.58 2.87; In -2.29 1.96 1.43; O 2.12 -0.56 2.52; Ga -1.93 -2.79 -0.20; O 2.64 -2.18 -0.03; O -0.99 -2.77 -1.78", "imaginary_wavenumber_cm⁻¹": 119}, "end": {"it_is": "an oxide ion", "its_anions": [{"atom": "O", "its_metals_(and_how_many_O_each_has)": "Ga at 1.91 Å (5 O), Ga at 1.93 Å (5 O), In at 2.18 Å (6 O)", "Bader_charge_e": -1.31}]}, "end_over_the_start_eV": {"r²SCAN": 0.93, "HSE06": 0.93, "DD-PBE0": 0.94, "HISS": 1.01, "HSE06, relaxed": 0.94}, "barrier_eV": {"r²SCAN": 1.37, "HSE06": 1.29, "DD-PBE0": 1.29, "HISS": 1.24, "HSE06, relaxed": 1.31}, "barrier's_range_across_methods": {"eV": 0.12, "percent_of_their_mean": 9}, "zero-point_change_eV": 0.01, "other_saddles_that_slow_it": [{"over_r²SCAN's_highest_eV": {"r²SCAN": -0.05, "HSE06": -0.07, "DD-PBE0": -0.07, "HISS": -0.11}, "imaginary_wavenumber_cm⁻¹": 120, "zero-point_change_eV": 0.03, "prefactor_THz": {"100 °C": 0.56, "250 °C": 0.69, "400 °C": 0.75}}], "rates": {"100 °C": {"prefactor_THz": 2.5, "log10_of_the_rate_per_second": {"r²SCAN": -6.3, "HSE06": -5.2, "DD-PBE0": -5.1, "HISS": -4.5, "HSE06, relaxed": -5.4}, "range_in_decades": 1.8}, "250 °C": {"prefactor_THz": 2.8, "log10_of_the_rate_per_second": {"r²SCAN": -1.1, "HSE06": -0.3, "DD-PBE0": -0.2, "HISS": 0.3, "HSE06, relaxed": -0.4}, "range_in_decades": 1.4}, "400 °C": {"prefactor_THz": 3.0, "log10_of_the_rate_per_second": {"r²SCAN": 1.8, "HSE06": 2.5, "DD-PBE0": 2.5, "HISS": 2.9, "HSE06, relaxed": 2.4}, "range_in_decades": 1.1}}, "notes": ["Its rates count the other saddle given too, while the barrier and the prefactor beside them are those of r²SCAN's highest alone. A height over it is from single points at both saddles, as the search left them, with spin tested only at a narrow gap. Relaxed HSE06 takes HSE06's.", "Much of the cell rearranges on the way, so its barrier and prefactor may depend strongly on the cell's size."]}], "barriers_of_the_other_hops_that_were_found,_in_r²SCAN_at_the_lower_cutoff_eV": [1.41, 1.45], "notes": ["While its hops were searched, it settled 0.12 eV under the first search's lowest form, in r²SCAN, and they start from there."]}, {"charge": "0", "start": {"it_is": "a peroxide ion", "bonds": ["O–O at 1.469 Å"], "its_anions": [{"atom": "O", "its_metals_(and_how_many_O_each_has)": "Ga at 1.95 Å (5 O), In at 2.18 Å (6 O)", "Bader_charge_e": -0.72}, {"atom": "O", "its_metals_(and_how_many_O_each_has)": "In at 2.14 Å (6 O), In at 2.15 Å (6 O)", "Bader_charge_e": -0.66}]}, "other_charges'_lowest_forms,_with_electrons_at_the_conduction_edge": {"−1": {"away_Å": 6.1, "over_this_start,_with_that_move_but_no_barrier_eV": {"r²SCAN": -0.4, "HSE06": -0.29, "DD-PBE0": -0.72, "HISS": -0.65, "HSE06, relaxed": -0.32}}, "−2": {"away_Å": 6.5, "over_this_start,_with_that_move_but_no_barrier_eV": {"r²SCAN": -1.87, "HSE06": -2.09, "DD-PBE0": -2.95, "HISS": -2.86, "HSE06, relaxed": -2.13}}}, "search": "36 relaxations at neighbouring places, 9 NEBs and 11 saddles, some of which may be the same", "hops": [{"hop": "the O–O bond passes to another pair of O", "saddles_on_the_way": 1, "film's_change": {"furthest_move": "O by 2.25 Å", "move_over_0.5_Å": "3 O", "bonds_broken": "3 In–O", "bonds_made": "1 In–O"}, "saddle": {"its_unstable_mode_moves_most": "O", "bonds": ["O–O at 1.977 Å", "O–O at 1.932 Å"], "its_anions": [{"atom": "O", "its_metals_(and_how_many_O_each_has)": "Ga at 1.83 Å (4 O), Ga at 1.86 Å (4 O)", "Bader_charge_e": -1.05}, {"atom": "O", "its_metals_(and_how_many_O_each_has)": "Ga at 2.02 Å (5 O), In at 2.14 Å (5 O), In at 2.21 Å (6 O), In at 2.65 Å (6 O)", "Bader_charge_e": -1.06}, {"atom": "O", "its_metals_(and_how_many_O_each_has)": "In at 2.10 Å (6 O)", "Bader_charge_e": -0.6}], "moving_O's_metals": "In at 2.10 Å (6 O)", "atoms_within_3.5_Å_of_the_moving_O_xyz": "O 0.00 0.00 0.00; O -1.75 -0.08 -0.81; O 1.52 0.59 1.12; In -0.57 -1.87 0.75; Ga 0.22 0.89 2.36; O -1.07 -0.44 2.45; In -2.26 1.60 0.42; In -0.69 -0.22 -2.75; O -0.81 2.68 -0.73; O -0.90 2.33 1.89; O 1.12 -2.98 -0.29; O 1.23 0.87 -2.83; O -2.11 -2.70 -0.42", "imaginary_wavenumber_cm⁻¹": 349}, "end": {"it_is": "a peroxide ion", "bonds": ["O–O at 1.488 Å"], "its_anions": [{"atom": "O", "its_metals_(and_how_many_O_each_has)": "In at 2.14 Å (6 O)", "Bader_charge_e": -0.61}, {"atom": "O", "its_metals_(and_how_many_O_each_has)": "Ga at 1.88 Å (4 O), Ga at 1.92 Å (4 O)", "Bader_charge_e": -0.76}]}, "end_over_the_start_eV": {"r²SCAN": 0.33, "HSE06": 0.4, "DD-PBE0": 0.45, "HISS": 0.6, "HSE06, relaxed": 0.4}, "barrier_eV": {"r²SCAN": 1.38, "HSE06": 1.78, "DD-PBE0": 1.88, "HISS": 2.2, "HSE06, relaxed": 1.77}, "barrier's_range_across_methods": {"eV": 0.82, "percent_of_their_mean": 45}, "zero-point_change_eV": -0.08, "rates": {"100 °C": {"prefactor_THz": 170.0, "log10_of_the_rate_per_second": {"r²SCAN": -4.4, "HSE06": -9.8, "DD-PBE0": -11.1, "HISS": -15.4, "HSE06, relaxed": -9.7}, "range_in_decades": 11.0}, "250 °C": {"prefactor_THz": 120.0, "log10_of_the_rate_per_second": {"r²SCAN": 0.8, "HSE06": -3.0, "DD-PBE0": -4.0, "HISS": -7.1, "HSE06, relaxed": -3.0}, "range_in_decades": 7.9}, "400 °C": {"prefactor_THz": 100.0, "log10_of_the_rate_per_second": {"r²SCAN": 3.7, "HSE06": 0.7, "DD-PBE0": -0.1, "HISS": -2.4, "HSE06, relaxed": 0.7}, "range_in_decades": 6.1}}}], "barriers_of_the_other_hops_that_were_found,_in_r²SCAN_at_the_lower_cutoff_eV": [1.47, 1.5, 1.63, 1.7, 2.02, 2.11], "notes": ["In r²SCAN, HSE06, DD-PBE0, HISS and relaxed HSE06, another charge's lowest form lies under the top of every hop that was found, so it may sooner change its charge in a film that has free electrons. Doing so in place may take more."]}], "note_on_the_runs": "A run of rough relaxations has up to four, with the time of all and the steps of the longest.", "run_times": ["rough r²SCAN relaxations of a search, in our DFT code, 21 runs (181 atoms): 260 to 2,563 s each on 4 vCPUs (AMD EPYC, Intel Xeon).", "rough r²SCAN bands, with their saddles and descents, in our DFT code, 39 runs (181 atoms): 225 to 3,623 s each on 4 vCPUs (AMD EPYC, AMD EPYC 9755, Intel Xeon).", "r²SCAN saddle search and single point, in our DFT code, 3 runs (181 atoms): 361 to 562 s each on 8 vCPUs (AMD EPYC, Intel Xeon).", "single points in HSE06, DD-PBE0, HISS, with the search for lower states, in our DFT code, 6 runs (181 atoms): 39 to 63 s each on one H100.", "HSE06 saddle search and single point, in our DFT code, 3 runs (181 atoms): 29 to 35 s each on one H100.", "r²SCAN relaxation and single point, in our DFT code, 3 runs (181 atoms): 310 to 699 s each on 8 vCPUs (Intel Xeon).", "HSE06 relaxation and single point, in our DFT code, 3 runs (181 atoms): 23 to 24 s each on one H100.", "the whole cell's rough r²SCAN force constants, by finite differences, in our DFT code, 6 runs (181 atoms): 190 to 225 s each on one H100.", "single points in r²SCAN, HSE06, DD-PBE0, HISS, with the search for lower states, in our DFT code, 2 runs (181 atoms): 44 to 47 s each on one H100."]}